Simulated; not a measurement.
{"series": "Diffusion of Cl in place of Si, with one Si vacancy, along interfaces of TiSi2 (C54)", "what_changes": "the liner or cap", "about": "These values are gathered from the members' own records, and the series may have further members that aren't given here. A pair of members is compared in the methods that have both. The methods disagree on it if two put it in opposite orders, each by more than any stated margin, and it's otherwise too close to tell if one is within that margin. Signs are counted likewise. A percentage is null where the mean size is within the margin. Agreement between methods doesn't show that they're right.", "quantities": [{"quantity": "migration barrier in the easiest direction, in eV", "methods_and_checks": ["r²SCAN forms and saddles in the DFT code, from a learned potential's search, with the other methods as single points on those structures, scaled to their own lattices. They're at 0 K, with one defect in a small periodic cell. Each migration barrier counts from the lowest state in its own cell, so an interface that binds the mover can have a higher one than the crystal and still carry more. A migration barrier leaves out the cost of forming the defect. Antisites weren't sought beside a guest, while one of the host's own defects stands for any small group that was found with that atom less or more. Guests weren't tried inside the liner or cap. This sort missed its lab check, of activation energies along wires' interfaces. Differences between liners or caps were off by 0.39 eV, or 128% of their measured size. Real liners and caps are often amorphous, and ours are crystals."], "members": [{"member": "coherent interface of C54 TiSi2(001) with O-terminated α-quartz SiO2(0001)", "r²SCAN": 2.7, "PBEsol": 2.29, "RPBE": 2.39}, {"member": "coincidence interface of C54 TiSi2(001) with Si-terminated 3C-SiC(111)", "note": "The clean interface already has Ti on a site of the crystal's Si (0.8 Å from the plane) and Si on a site of the crystal's Ti (1.4 Å from the plane). Sites here are named by their atoms in the clean cell. So a guest or vacancy in such an atom's place is really on the other sublattice, and its binding includes that antisite's removal, while the other element in its place restores the crystal's order.", "r²SCAN": 2.88, "PBEsol": 2.94, "RPBE": 2.62}, {"member": "coincidence interface of C54 TiSi2(001) with Ti-terminated TiN(111)", "note": "For Cl in place of Si, with one Si vacancy, at the interface: in r²SCAN and RPBE, the cell without the defect is magnetic, which may be an artefact. For Cl in place of Si, with one Si vacancy, at the interface: the final single point at its lowest form is magnetic, which lowers it by 0.14 eV in r²SCAN, and it wasn't relaxed in that state. For Cl in place of Si, with one Si vacancy, at the interface: the final single point at its highest point along [110] is magnetic, which lowers it by 0.25 eV in r²SCAN and 0.06 eV in RPBE, and it wasn't relaxed in that state. At the interface a lone Si vacancy's lowest form has antisites in r²SCAN. Those weren't sought systematically beside the guest, so the pair may be only metastable, and its values don't compare with that vacancy's.", "r²SCAN": 3.29, "PBEsol": 3.4, "RPBE": 2.97}], "agreement": {"margin": 0.05, "all methods": {"on_each_member's_sign": {"agree": 3, "disagree": 0}, "on_each_pair's_order": {"agree": 3, "disagree": 0}}, "PBEsol against r²SCAN": {"on_each_member's_sign": {"agree": 3, "disagree": 0}, "on_each_pair's_order": {"agree": 3, "disagree": 0}, "mean_difference": -0.08, "mean_absolute_difference_as_percent_of_the_mean_size": 6.5, "mean_absolute_difference_in_changes_between_members_as_percent_of_their_mean_size": 88.1}, "RPBE against r²SCAN": {"on_each_member's_sign": {"agree": 3, "disagree": 0}, "on_each_pair's_order": {"agree": 3, "disagree": 0}, "mean_difference": -0.297, "mean_absolute_difference_as_percent_of_the_mean_size": 10.0, "mean_absolute_difference_in_changes_between_members_as_percent_of_their_mean_size": 10.2}}}, {"quantity": "segregation energy of the lowest state, in eV (negative where it's bound)", "methods_and_checks": ["r²SCAN forms and saddles in the DFT code, from a learned potential's search, with the other methods as single points on those structures, scaled to their own lattices. They're at 0 K, with one defect in a small periodic cell. Each migration barrier counts from the lowest state in its own cell, so an interface that binds the mover can have a higher one than the crystal and still carry more. A migration barrier leaves out the cost of forming the defect. Antisites weren't sought beside a guest, while one of the host's own defects stands for any small group that was found with that atom less or more. Guests weren't tried inside the liner or cap. This sort missed its lab check, of activation energies along wires' interfaces. Differences between liners or caps were off by 0.39 eV, or 128% of their measured size. Real liners and caps are often amorphous, and ours are crystals. "], "members": [{"member": "coherent interface of C54 TiSi2(001) with O-terminated α-quartz SiO2(0001)", "r²SCAN": -3.75, "PBEsol": -3.47, "RPBE": -3.62}, {"member": "coincidence interface of C54 TiSi2(001) with Si-terminated 3C-SiC(111)", "note": "The clean interface already has Ti on a site of the crystal's Si (0.8 Å from the plane) and Si on a site of the crystal's Ti (1.4 Å from the plane). Sites here are named by their atoms in the clean cell. So a guest or vacancy in such an atom's place is really on the other sublattice, and its binding includes that antisite's removal, while the other element in its place restores the crystal's order.", "r²SCAN": -3.0, "PBEsol": -2.84, "RPBE": -2.79}, {"member": "coincidence interface of C54 TiSi2(001) with Ti-terminated TiN(111)", "note": "For Cl in place of Si, with one Si vacancy, at the interface: in r²SCAN and RPBE, the cell without the defect is magnetic, which may be an artefact. For Cl in place of Si, with one Si vacancy, at the interface: the final single point at its lowest form is magnetic, which lowers it by 0.14 eV in r²SCAN, and it wasn't relaxed in that state. For Cl in place of Si, with one Si vacancy, at the interface: the final single point at its highest point along [110] is magnetic, which lowers it by 0.25 eV in r²SCAN and 0.06 eV in RPBE, and it wasn't relaxed in that state. At the interface a lone Si vacancy's lowest form has antisites in r²SCAN. Those weren't sought systematically beside the guest, so the pair may be only metastable, and its values don't compare with that vacancy's.", "r²SCAN": -2.65, "PBEsol": -2.54, "RPBE": -2.37}], "agreement": {"margin": 0.05, "all methods": {"on_each_member's_sign": {"agree": 3, "disagree": 0}, "on_each_pair's_order": {"agree": 3, "disagree": 0}}, "PBEsol against r²SCAN": {"on_each_member's_sign": {"agree": 3, "disagree": 0}, "on_each_pair's_order": {"agree": 3, "disagree": 0}, "mean_difference": 0.183, "mean_absolute_difference_as_percent_of_the_mean_size": 5.9, "mean_absolute_difference_in_changes_between_members_as_percent_of_their_mean_size": 15.5}, "RPBE against r²SCAN": {"on_each_member's_sign": {"agree": 3, "disagree": 0}, "on_each_pair's_order": {"agree": 3, "disagree": 0}, "mean_difference": 0.207, "mean_absolute_difference_as_percent_of_the_mean_size": 6.6, "mean_absolute_difference_in_changes_between_members_as_percent_of_their_mean_size": 13.6}}}, {"quantity": "migration barrier in the easiest direction less the perfect crystal's, in eV", "methods_and_checks": ["r²SCAN forms and saddles in the DFT code, from a learned potential's search, with the other methods as single points on those structures, scaled to their own lattices. They're at 0 K, with one defect in a small periodic cell. Each migration barrier counts from the lowest state in its own cell, so an interface that binds the mover can have a higher one than the crystal and still carry more. A migration barrier leaves out the cost of forming the defect. Antisites weren't sought beside a guest, while one of the host's own defects stands for any small group that was found with that atom less or more. Guests weren't tried inside the liner or cap. This sort missed its lab check, of activation energies along wires' interfaces. Differences between liners or caps were off by 0.39 eV, or 128% of their measured size. Real liners and caps are often amorphous, and ours are crystals."], "members": [{"member": "coherent interface of C54 TiSi2(001) with O-terminated α-quartz SiO2(0001)", "r²SCAN": 1.54, "PBEsol": 1.1, "RPBE": 1.26}, {"member": "coincidence interface of C54 TiSi2(001) with Si-terminated 3C-SiC(111)", "note": "The clean interface already has Ti on a site of the crystal's Si (0.8 Å from the plane) and Si on a site of the crystal's Ti (1.4 Å from the plane). Sites here are named by their atoms in the clean cell. So a guest or vacancy in such an atom's place is really on the other sublattice, and its binding includes that antisite's removal, while the other element in its place restores the crystal's order.", "r²SCAN": 1.73, "PBEsol": 1.75, "RPBE": 1.5}, {"member": "coincidence interface of C54 TiSi2(001) with Ti-terminated TiN(111)", "note": "For Cl in place of Si, with one Si vacancy, at the interface: in r²SCAN and RPBE, the cell without the defect is magnetic, which may be an artefact. For Cl in place of Si, with one Si vacancy, at the interface: the final single point at its lowest form is magnetic, which lowers it by 0.14 eV in r²SCAN, and it wasn't relaxed in that state. For Cl in place of Si, with one Si vacancy, at the interface: the final single point at its highest point along [110] is magnetic, which lowers it by 0.25 eV in r²SCAN and 0.06 eV in RPBE, and it wasn't relaxed in that state. At the interface a lone Si vacancy's lowest form has antisites in r²SCAN. Those weren't sought systematically beside the guest, so the pair may be only metastable, and its values don't compare with that vacancy's.", "r²SCAN": 2.13, "PBEsol": 2.21, "RPBE": 1.84}], "agreement": {"margin": 0.05, "all methods": {"on_each_member's_sign": {"agree": 3, "disagree": 0}, "on_each_pair's_order": {"agree": 3, "disagree": 0}}, "PBEsol against r²SCAN": {"on_each_member's_sign": {"agree": 3, "disagree": 0}, "on_each_pair's_order": {"agree": 3, "disagree": 0}, "mean_difference": -0.113, "mean_absolute_difference_as_percent_of_the_mean_size": 10.0, "mean_absolute_difference_in_changes_between_members_as_percent_of_their_mean_size": 88.1}, "RPBE against r²SCAN": {"on_each_member's_sign": {"agree": 3, "disagree": 0}, "on_each_pair's_order": {"agree": 3, "disagree": 0}, "mean_difference": -0.267, "mean_absolute_difference_as_percent_of_the_mean_size": 14.8, "mean_absolute_difference_in_changes_between_members_as_percent_of_their_mean_size": 10.2}}}, {"quantity": "activation energy of that mover's dilute flux in the easiest direction less the perfect crystal's, in eV (with the segregation energy counted)", "methods_and_checks": ["r²SCAN forms and saddles in the DFT code, from a learned potential's search, with the other methods as single points on those structures, scaled to their own lattices. They're at 0 K, with one defect in a small periodic cell. Each migration barrier counts from the lowest state in its own cell, so an interface that binds the mover can have a higher one than the crystal and still carry more. A migration barrier leaves out the cost of forming the defect. Antisites weren't sought beside a guest, while one of the host's own defects stands for any small group that was found with that atom less or more. Guests weren't tried inside the liner or cap. This sort missed its lab check, of activation energies along wires' interfaces. Differences between liners or caps were off by 0.39 eV, or 128% of their measured size. Real liners and caps are often amorphous, and ours are crystals. "], "members": [{"member": "coherent interface of C54 TiSi2(001) with O-terminated α-quartz SiO2(0001)", "r²SCAN": -2.21, "PBEsol": -2.37, "RPBE": -2.35}, {"member": "coincidence interface of C54 TiSi2(001) with Si-terminated 3C-SiC(111)", "note": "The clean interface already has Ti on a site of the crystal's Si (0.8 Å from the plane) and Si on a site of the crystal's Ti (1.4 Å from the plane). Sites here are named by their atoms in the clean cell. So a guest or vacancy in such an atom's place is really on the other sublattice, and its binding includes that antisite's removal, while the other element in its place restores the crystal's order.", "r²SCAN": -1.28, "PBEsol": -1.08, "RPBE": -1.29}, {"member": "coincidence interface of C54 TiSi2(001) with Ti-terminated TiN(111)", "note": "For Cl in place of Si, with one Si vacancy, at the interface: in r²SCAN and RPBE, the cell without the defect is magnetic, which may be an artefact. For Cl in place of Si, with one Si vacancy, at the interface: the final single point at its lowest form is magnetic, which lowers it by 0.14 eV in r²SCAN, and it wasn't relaxed in that state. For Cl in place of Si, with one Si vacancy, at the interface: the final single point at its highest point along [110] is magnetic, which lowers it by 0.25 eV in r²SCAN and 0.06 eV in RPBE, and it wasn't relaxed in that state. At the interface a lone Si vacancy's lowest form has antisites in r²SCAN. Those weren't sought systematically beside the guest, so the pair may be only metastable, and its values don't compare with that vacancy's.", "r²SCAN": -0.52, "PBEsol": -0.33, "RPBE": -0.52}], "agreement": {"margin": 0.05, "all methods": {"on_each_member's_sign": {"agree": 3, "disagree": 0}, "on_each_pair's_order": {"agree": 3, "disagree": 0}}, "PBEsol against r²SCAN": {"on_each_member's_sign": {"agree": 3, "disagree": 0}, "on_each_pair's_order": {"agree": 3, "disagree": 0}, "mean_difference": 0.0767, "mean_absolute_difference_as_percent_of_the_mean_size": 13.7, "mean_absolute_difference_in_changes_between_members_as_percent_of_their_mean_size": 21.3}, "RPBE against r²SCAN": {"on_each_member's_sign": {"agree": 3, "disagree": 0}, "on_each_pair's_order": {"agree": 3, "disagree": 0}, "mean_difference": -0.05, "mean_absolute_difference_as_percent_of_the_mean_size": 3.7, "mean_absolute_difference_in_changes_between_members_as_percent_of_their_mean_size": 8.3}}}]}